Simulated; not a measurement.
{"reaction": "Co(CH2CHCH2)(CO)3 + BH3 → CoH(CO)3 + BH2CH2CHCH2", "what": "Exchange of ligands in the gas: CH2CHCH2 on Co changes places with H on the B of BH3.", "abbreviations": {"CH2CHCH2": "allyl"}, "about": "One reaction of two uncharged molecules in the gas. The first is a precursor for atomic layer or chemical vapour deposition, a fragment of one or the product of its earlier exchanges, and the other a co-reactant, etchant, by-product or radical that it may meet. Such reactions run where doses overlap, and are only analogues of those on a surface. The reaction was listed by rule, so the same pair may react faster in another way, and its molecules may never have been made. Each is taken as a monomer, though some, such as BH3 and many of Al's, dimerise. Formulas show which atoms are joined, and no multiple bonds.", "method": {"program": "PySCF 2.15.1, in Gaussian basis sets with density fitting. Elements beyond Kr have scalar-relativistic core potentials, and lighter ones no relativity.", "search": "The learned potential OrbMol-v2 searched each molecule's shapes, conformers and spins. It sought the path from random guesses with the bonds half made, and by drawing the free molecules together, and followed each saddle down on both sides. Isomers of one complex are taken to interconvert freely.", "structures": "The lowest few forms of each molecule and the lowest path's saddles were relaxed in ωB97X-D3(BJ), in def2-TZVP with def2-SVP on C and H. So were that path's intermediates, and the reactants' complex and the deepest one where the potential binds them by over 34 kJ/mol, in one whole spin. That functional also gave the harmonic vibrations (by finite differences), the dipoles, the Mayer bond orders and the Hirshfeld charges, whose free atoms are spherical, spin-restricted Hartree–Fock ones.", "energies": "Single points on those structures in def2-TZVPD, with no counterpoise correction. ωB97M-V is the main method, and each molecule has the spin that is lowest in it. Open shells are unrestricted, and so is a singlet saddle, pair's complex or molecule with a partly filled d shell, where ωB97X-D3(BJ) finds that lower. Those states were tested for stability only in that functional, from which the others start. The d⁰ molecules of Cr, Ru and Os were tested too, unless a doubt says otherwise, but are taken as open shells only where all four functionals prefer that by 8 kJ/mol or more, since exact exchange favours it. Other singlet molecules are restricted and untested. r²SCAN has no exact exchange, and usually puts barriers too low. Spin–orbit coupling is left out, but for the levels of free O, OH and halogen atoms, which are from separate first-order PBE0 runs in our DFT code.", "CCSD(T)": "On restricted Hartree–Fock orbitals with a frozen core, in def2-TZVPP, plus MP2's change on going to def2-QZVPP. It isn't extrapolated to a complete basis. Transition metals' outer s and p shells, and the d shells of Ga to Br and In to I, are correlated in these valence bases with no counterpoise correction, which overbinds their saddles and complexes (by up to 26 kJ/mol, or 39%, in a few tests in MP2).", "thermal_terms": "Ideal gases at 1 bar, of rigid rotors with unscaled harmonic vibrations, each in one conformer. The entropy of modes under about 100 cm⁻¹ is damped by Grimme's formula. All the methods share these terms.", "rates": "Transition-state theory from the free reactants over each saddle, with Eckart's tunnelling. That is in series with their meeting, as hard spheres 5 Å across, and with the products' parting, by detailed balance with such a meeting (or for a single product, with its falling apart at kT/h). They're forward rates, in the limit of high pressure, with any complex in a steady state. An error of 10 kJ/mol changes one eightfold at 300 °C. The shared entropies' error can be tenfold too, and isn't in the spread."}, "known_errors": ["Against measurements on small molecules, ωB97M-V missed three of our five marks. Its reaction enthalpies are off by 7 kJ/mol on average (8%) in 27 cases with no transition metal, which passed, and by 20 (24%) in 14 with one, which missed. Its 16 rates of abstraction are off threefold on average, which passed. Its 12 other rates are off twentyfold, and their changes between like cases by 106%, which missed. The worst are its only two of transition metals: Ti(NMe2)4 with NH3 is ten million times too slow, for no known reason, and Fe(CO)4 with H2, which changes spin, 20,000 times too fast. Its 20 activation energies are off by 7 kJ/mol (42%), which missed. In that order CCSD(T), which lacks that Ti case, is off by 6%, 16%, elevenfold, eightfold and 21%. Four more cases have no calculated rate. Nearly all the rates are of silanes and germanes, and none is of Mo, W, Ru, Rh or Ir, nor of an exchange between centres, a silylation, an addition to an oxo or a transfer of O.", "In 47 random cases with a rate, most of them small, a separate search from other random starts gave one over ten times higher in 1 (2%), by 300,000 times, and over ten times lower in 2.", "DFT refines only the potential's lowest saddle for a stage, unless that fails. "], "molecules": {"Co(CH2CHCH2)(CO)3": {"spin": "singlet", "reacting_bonds": ["Co–C 1.99 Å, order 0.48; summed over that group's 3 donor atoms, 1.93"], "charges_e": ["Co -0.02"], "dipole_D": 1.75, "symmetry_number": 1}, "BH3": {"spin": "singlet", "reacting_bonds": ["B–H 1.20 Å, order 0.98"], "charges_e": ["B +0.18"], "dipole_D": 0.0, "symmetry_number": 6}, "CoH(CO)3": {"spin": "singlet", "reacting_bonds": ["Co–H 1.50 Å, order 0.70"], "charges_e": ["Co -0.07"], "dipole_D": 0.45, "symmetry_number": 2}, "BH2CH2CHCH2": {"spin": "singlet", "reacting_bonds": ["B–C 1.57 Å, order 1.07"], "charges_e": ["B +0.10"], "dipole_D": 1.34, "symmetry_number": 1}}, "reaction_enthalpy_at_298_K_kJ_mol": {"ωB97M-V": 45.0, "PW6B95-D3(BJ)": 38.1, "PBE0-D3(BJ)": 41.1, "r²SCAN-D4": 70.6, "CCSD(T)": 86.6, "range": "48.5 kJ/mol, 86% of their mean size", "signs": "agree"}, "of_which_zero_point_kJ_mol": 0.9, "reaction_entropy_at_298_K_J_mol_K": 47.7, "ωB97M-V_reaction_free_energy_at_1_bar_kJ_mol": {"100 °C": 27.0, "200 °C": 21.9, "300 °C": 16.8, "400 °C": 11.6}, "paths": [{"whole_spin": "singlet", "tries": 128, "path": "The lowest found. A lower one may exist.", "stages": [{"saddle_between": "the reactants' complex and an intermediate with both the old and the new bonds, by descents on the potential, whose saddle is like this one", "imaginary_mode_cm-1": "250i", "enthalpy_over_the_free_reactants_at_298_K_kJ_mol": {"ωB97M-V": 42.9, "PW6B95-D3(BJ)": 38.9, "PBE0-D3(BJ)": 37.9, "r²SCAN-D4": 52.6, "range": "14.7 kJ/mol, 34% of their mean size", "signs": "agree"}, "of_which_zero_point_kJ_mol": 11.0, "entropy_at_298_K_J_mol_K": -153.8, "parting": ["Co–C 1.96 Å, order 0.60; summed over that group's 3 donor atoms, 1.68", "B–H 1.22 Å, order 0.81"], "forming": ["Co–H 2.46 Å, order 0.10", "B–C 1.86 Å, order 0.64"], "other_bonds_between_the_two": ["Co–B 2.49 Å, order 0.28"], "charge_on_the_first_reactants_atoms_e": 0.38, "structure_Å": "Co 0.00 0.00 0.00; C -0.99 1.31 -1.60; H -2.03 1.62 -1.78; H -0.31 1.87 -2.26; C -0.85 -0.15 -1.76; H -0.23 -0.58 -2.54; C -1.62 -0.95 -0.90; H -1.61 -2.04 -1.01; H -2.49 -0.52 -0.40; C 0.83 -1.57 0.02; O 1.32 -2.59 0.03; C -0.70 0.03 1.77; O -1.12 0.04 2.82; C 1.57 0.93 -0.06; O 2.53 1.52 -0.12; B -1.07 2.25 0.01; H -2.11 1.97 0.56; H -1.11 3.32 -0.56; H -0.14 2.32 0.79"}, {"no_barrier": "On the potential the free products can fall together into an intermediate with both the old and the new bonds with no barrier. ωB97X-D3(BJ) single points at 26 places on that approach, from +3 to -89 kJ/mol over those molecules in their lowest spins, show none over 4 kJ/mol, though one between two of them wouldn't show, and that functional and basis tend to bind more than ωB97M-V does."}], "lowest_complexes_found": [{"what": "the products' complex", "enthalpy_over_the_free_reactants_at_298_K_kJ_mol": {"ωB97M-V": -64.7, "PW6B95-D3(BJ)": -63.4, "PBE0-D3(BJ)": -73.0, "r²SCAN-D4": -58.4, "range": "14.6 kJ/mol, 23% of their mean size", "signs": "agree"}, "entropy_at_298_K_J_mol_K": -152.6, "parting": ["Co–C 2.11 Å, order 0.57; summed over that group's 3 donor atoms, 1.11", "B–H 1.45 Å, order 0.31"], "forming": ["Co–H 1.54 Å, order 0.55", "B–C 1.61 Å, order 1.01"], "other_bonds_between_the_two": ["Co–B 2.62 Å, order 0.26"], "charge_on_the_first_reactants_atoms_e": 0.19}, {"what": "the reactants' complex", "enthalpy_over_the_free_reactants_at_298_K_kJ_mol": {"ωB97M-V": -40.2, "PW6B95-D3(BJ)": -60.5, "PBE0-D3(BJ)": -69.6, "r²SCAN-D4": -67.9, "range": "29.4 kJ/mol, 49% of their mean size", "signs": "agree"}, "entropy_at_298_K_J_mol_K": -148.4, "parting": ["Co–C 2.04 Å, order 0.46; summed over that group's 3 donor atoms, 1.85", "B–H 1.29 Å, order 0.57"], "forming": ["Co–H 1.65 Å, order 0.37", "B–C 3.18 Å, order 0.00"], "other_bonds_between_the_two": ["Co–B 2.33 Å, order 0.29", "C–B 1.54 Å, order 0.92"], "charge_on_the_first_reactants_atoms_e": 0.19}]}], "rates": {"°C": [100, 200, 300, 400], "log10_rate_constant_cm3_per_molecule_and_s": {"ωB97M-V": [-20.4, -19.0, -18.0, -17.2], "PW6B95-D3(BJ)": [-19.9, -18.5, -17.6, -16.9], "PBE0-D3(BJ)": [-19.9, -18.5, -17.6, -16.9], "r²SCAN-D4": [-21.8, -20.0, -18.8, -18.0], "range": [1.9, 1.5, 1.2, 1.1]}, "ωB97M-V_log10_chance_per_collision": [-11.2, -9.8, -8.8, -8.2], "ωB97M-V_limited_at_300_°C_by": "a saddle", "ωB97M-V_tunnelling_factor_at_the_highest_saddle": [1.0, 1.0, 1.0, 1.0]}, "doubts": ["Some of these results are doubtful; see the notes after them."], "notes_on_the_results": {"doubts": ["CCSD(T) is unsure for Co(CH2CHCH2)(CO)3, whose T1 diagnostic is 0.052.", "CCSD(T) is unsure for CoH(CO)3, whose T1 diagnostic is 0.051."]}, "run_times": ["search over shapes, conformers and spins, with the learned potential OrbMol-v2, 4 runs (4 to 15 atoms): 12 to 78 s each on 4 vCPUs (AMD EPYC, Intel Xeon).", "ωB97X-D3(BJ) relaxations and vibrations, and single points in four functionals, in PySCF (15 atoms): 2,497 s on 8 vCPUs (AMD EPYC).", "ωB97X-D3(BJ) relaxations and vibrations, and single points in four functionals, in PySCF, 2 runs (4 to 11 atoms): 14 to 222 s each on 4 vCPUs (AMD EPYC, Intel Xeon).", "ωB97X-D3(BJ) relaxations and vibrations, and single points in four functionals, in PySCF (8 atoms): 3,042 s on 16 vCPUs (AMD EPYC).", "search for a reaction's path, with the learned potential OrbMol-v2, 2 runs (19 atoms): 400 to 582 s each on 16 vCPUs (AMD EPYC, Intel Xeon).", "ωB97X-D3(BJ) saddle search and vibrations, and single points in four functionals, in PySCF (19 atoms): 2,356 s on 8 vCPUs (AMD EPYC).", "ωB97X-D3(BJ) single points along a path, in PySCF (19 atoms): 1,485 s on 8 vCPUs (AMD EPYC).", "ωB97X-D3(BJ) relaxation of a complex, its vibrations, and single points in four functionals, in PySCF, 2 runs (19 atoms): 2,825 to 2,868 s each on 8 vCPUs (AMD EPYC, Intel Xeon).", "CCSD(T) in a triple-zeta basis, and MP2 in that and a quadruple-zeta one, in PySCF (15 atoms): 4,518 s on 32 vCPUs (AMD EPYC).", "CCSD(T) in a triple-zeta basis, and MP2 in that and a quadruple-zeta one, in PySCF (4 atoms): 5 s on 4 vCPUs (AMD EPYC).", "CCSD(T) in a triple-zeta basis, and MP2 in that and a quadruple-zeta one, in PySCF (8 atoms): 738 s on 16 vCPUs (AMD EPYC).", "CCSD(T) in a triple-zeta basis, and MP2 in that and a quadruple-zeta one, in PySCF (11 atoms): 140 s on 8 vCPUs (Intel Xeon)."]}